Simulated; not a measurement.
{"film": "amorphous In–Ga–Zn oxide (In:Ga:Zn = 1:1:4)", "defect": "one H in an oxygen vacancy", "series": "Single H atoms in oxygen vacancies in amorphous In–Ga–Zn oxide (In:Ga:Zn = 1:1:4), from site to site", "method": "Plane-wave PAW DFT in our DFT code, at the one k-point (¼, ¼, ¼) and at the film's own fixed lattice. r²SCAN found the structures, with the middle of a smooth cutoff at 330 eV in the searches and then at 540 eV. HSE06, DD-PBE0 and HISS are single points at those structures, at 510 eV. DD-PBE0 has 1/ε∞ = 0.272 of exact exchange, by the film's calculated ε∞, and HISS is a double range-separated hybrid. An even number of electrons was relaxed without spin, and then tested for a lower magnetic state in r²SCAN, but in the hybrids only at saddles with a narrow gap. \"HSE06, relaxed\" is no single point, but has each structure converged again in HSE06. At each charge DFT relaxed starting structures about the site, and for a full shell that stayed there a learned potential proposed more. The lowest form at the site was taken, which needn't be the lowest in the cell. Where hops were searched, it then settled, step by step, into any lower minimum that it reaches with its electrons kept, either over less than 0.2 eV or, if that minimum is no hop away, by a way no higher than its lowest hop. Values are for the settled form unless they say otherwise. Only forms with the H on metal were searched, and a hydroxyl beside trapped electrons may lie lower. Further electrons count as the defect's if a metal within 4.2 Å of the H has a good share of them, so their trap may be a new bond beside it. Some starts at −1 moved metals or an O by 1 to 3 Å to make room for one, and how fast such a form arises is unknown. The learned potential followed up only the first round of those starts, and only where that gave a new or lower form. A hop moves an O or H by over 1.5 Å to another site, or changes what an H is bonded to. It keeps any trapped electrons at every minimum and saddle on its way, and in r²SCAN has a barrier back of at least 0.15 eV. Its barrier is r²SCAN's highest saddle over the start, with no zero-point energy or correction for images. Where it has several, those within 0.1 eV of that one were tested too, and some lower ones, as where its prefactor is large. Its rate adds the waiting time over any of them that lengthens the wait by a quarter or more in some method. An untested one may still be the slowest. A rate is along that one way, and counts no time in any minimum but the start. A hop's end may fall further. A single hop may be undone, so these aren't the activation energies of diffusion. Climbing-image nudged elastic bands (NEBs) ran towards the likeliest neighbouring minima. A saddle was sought at each hump, and any that converged was relaxed down both sides, until saddles, or NEBs with no hump, joined the two ends, or a few rounds had run. The lowest hops found are given, with each sort of end in turn. Rates are from harmonic transition-state theory with quantum modes and no thermal expansion, times Skodje and Truhlar's tunnelling factor for a parabolic barrier. A prefactor is one saddle's rate divided by exp(−barrier/kT), so it includes the zero-point energy, which the barrier leaves out. Every method's rate has r²SCAN's prefactor, in which any other mode within 15 cm⁻¹ of zero counts as 15. The modes are the whole cell's, at the lower cutoff. Structures and charges are r²SCAN's. In, Ga and Zn count as bonded to O within 2.65, 2.35 and 2.5 Å, and to H within 2.45, 2.2 and 2.25. A bond to O is broken or made if it passes that by 0.15 Å on both sides. Coordinates are in Å from the O, the vacant site, the H or the middle of two H.", "film's_making": "The film is modelled by 6 cubic, periodic and stoichiometric cells of 156 atoms, with no surface and no hydrogen of their own. A learned potential cooled each from a melt, at 10 K/ps from 1,900 to 700 K, at no pressure. 2 more of this film's cells were dropped for beginning to crystallise. r²SCAN relaxed the cells to zero pressure, though a cube keeps a shear stress of about 1 GPa, and aged them: it put a vacancy (neutral, and +2) or a proton at each O, or a hydride beside each metal atom, relaxed, undid that and relaxed again, and kept any form that was over 0.04 eV lower with no O–O or metal–metal bond. A wider search can still find lower ones. A sputtered or ALD film isn't made so, and its structure may differ.", "known_errors": "At 34 sites r²SCAN's search was repeated with twice the effort and another seed. Of their 50 lowest barriers, 37 stayed within 0.05 eV. The rest moved by a median of 24%, and three several-fold, mostly as the defect began in another form. At the full cutoff and with opposite finite differences, 12 hops' r²SCAN prefactors moved by 0.08 of a decade (root mean square; 20%), but the harmonic approximation itself wasn't tested. Converged again in cells eight times as large, in r²SCAN at the lower cutoff, 61 barriers moved by 0.10 eV (root mean square; 12% of their mean), and most where the defect rearranges the film widely. Nine more had saddles whose filled level lay over r²SCAN's conduction edge or within 0.3 eV of it, and at least four of those ionised. Even with their electrons kept at the defect, the nine fell by 25% on average (17% in HSE06 at those structures), and two by over 75%. At the same structures, 31 r²SCAN barriers differed in VASP by 0.05 eV (root mean square; 6%). Against the RPA at the same structures, 36 barriers of defects with H were on average 12% lower in r²SCAN, and 7 to 8% in HSE06 and DD-PBE0, while HISS's scattered by 12%. For 24 of bare vacancies, the root mean square difference was 5% in HSE06 and DD-PBE0, 10% in r²SCAN and 14% in HISS.", "lab_check": "We found no measured barrier or rate that is known to be this defect's, so these values are unchecked. Models of films' anneals and transistors' drift that were built on like calculations have missed their tests against measurements.", "cell": {"atoms": "In12 Ga12 Zn48 O84", "side_Å": 12.55, "film's_density_g/cm³": 5.7}, "site": "cell 5, site 97 (GaZn2), an O that was chosen at random, apart from its cell's others", "charges": [{"charge": "+1", "start": {"vacant_O_site_in_the_perfect_film": {"its_metals_(and_how_many_O_each_has)": "Ga at 1.83 Å (4 O), Zn at 1.94 Å (4 O), Zn at 1.96 Å (4 O)", "Bader_charge_e": -1.3, "electron's_potential_energy_over_the_mean_at_O_eV": 0.04}, "hydrogen_is": "H on metal", "hydrogen": [{"nearest_O_Å": 2.808, "its_metals": "Ga at 1.65 Å (3 O), Zn at 1.81 Å (3 O)", "Bader_charge_e": -0.45}]}, "search": "36 relaxations at neighbouring places, 30 NEBs and 34 saddles", "ionising": "It can give electrons to the conduction band, as it becomes a hydroxyl. In r²SCAN the lowest such way found has its top 2.07 eV over the start. That is only an upper bound, and has no rate, since the band lies well over its true edge at this k-point.", "hops": [{"hop": "from H on metal to a hydroxyl", "saddles_on_the_way": 1, "H_moves_Å": [2.76], "film's_change": {"furthest_move": "O by 0.90 Å", "move_over_0.5_Å": "1 O"}, "saddle": {"its_unstable_mode_moves_most": "H", "hydrogen": [{"nearest_O_Å": 1.447, "next_O_Å": 2.64, "between_those_O_Å": 2.95, "nearest_O's_metals": "Zn at 1.88 Å (4 O), Zn at 1.97 Å (4 O), In at 2.45 Å (5 O)", "its_metals": "Ga at 1.91 Å (3 O), Zn at 2.04 Å (3 O)", "Bader_charge_e": -0.01}], "atoms_within_3.5_Å_of_the_moving_H_xyz": "H 0.00 0.00 0.00; O 0.79 -1.20 0.19; Ga 0.25 1.82 -0.50; Zn -1.91 0.18 -0.71; Zn 1.64 -0.53 1.73; Zn 0.69 -1.57 -1.74; O -1.34 -1.35 -1.84; O 2.12 1.71 -0.59; O 1.72 1.53 2.31; O -0.29 2.52 -2.14; O -3.25 -0.87 0.33; O -0.06 3.40 0.51", "imaginary_wavenumber_cm⁻¹": 1263}, "end": {"hydrogen_is": "a hydroxyl", "hydrogen": [{"nearest_O_Å": 0.977, "next_O_Å": 2.15, "between_those_O_Å": 3.01, "nearest_O's_metals": "Zn at 1.93 Å (4 O), Zn at 2.13 Å (4 O), In at 2.32 Å (5 O)", "Bader_charge_e": 0.59}], "trapped_electrons": {"of_the_highest_filled_level": "Ga with 3 O has 23% (and gains 0.77 e), Zn with 3 O has 19% (and gains 0.40 e)", "closest_of_those_metals": "Ga–Zn at 2.50 Å, against 3.13 in the perfect film"}}, "end_over_the_start_eV": {"r²SCAN": 0.22, "HSE06": 0.2, "DD-PBE0": 0.22, "HISS": 0.4, "HSE06, relaxed": 0.2}, "barrier_eV": {"r²SCAN": 1.22, "HSE06": 1.29, "DD-PBE0": 1.34, "HISS": 1.56, "HSE06, relaxed": 1.3}, "barrier's_range_across_methods": {"eV": 0.34, "percent_of_their_mean": 25}, "repeats": [{"method": "Exact exchange with RPA correlation in our DFT code, on r²SCAN's orbitals, with a screening cutoff of 200 eV and at the same k-point and structures. The program warns of so coarse a mesh, but in one InGaZnO₄ cell a 2×2×2 one moved a level and two barriers by under 0.01 eV (about 1% of a barrier).", "barrier_eV": 1.45}], "zero-point_change_eV": -0.1, "rates": {"100 °C": {"prefactor_THz": 470.0, "log10_of_the_rate_per_second": {"r²SCAN": -1.8, "HSE06": -2.8, "DD-PBE0": -3.4, "HISS": -6.4, "HSE06, relaxed": -2.8}, "range_in_decades": 4.6, "H's_rate_over_D's": 4.1}, "250 °C": {"prefactor_THz": 130.0, "log10_of_the_rate_per_second": {"r²SCAN": 2.3, "HSE06": 1.6, "DD-PBE0": 1.2, "HISS": -0.9, "HSE06, relaxed": 1.6}, "range_in_decades": 3.3, "H's_rate_over_D's": 2.3}, "400 °C": {"prefactor_THz": 79.0, "log10_of_the_rate_per_second": {"r²SCAN": 4.8, "HSE06": 4.2, "DD-PBE0": 3.9, "HISS": 2.2, "HSE06, relaxed": 4.2}, "range_in_decades": 2.6, "H's_rate_over_D's": 1.8}}}, {"hop": "from H on metal to a hydroxyl", "saddles_on_the_way": 1, "H_moves_Å": [2.11], "film's_change": {"furthest_move": "O by 0.78 Å", "move_over_0.5_Å": "1 O and 3 Zn", "bonds_broken": "3 Zn–O", "bonds_made": "2 Zn–O"}, "saddle": {"its_unstable_mode_moves_most": "H", "hydrogen": [{"nearest_O_Å": 1.476, "its_metals": "Zn at 1.80 Å (3 O), Ga at 2.00 Å (3 O)", "Bader_charge_e": -0.04}], "atoms_within_3.5_Å_of_the_moving_H_xyz": "H 0.00 0.00 0.00; O -1.22 0.40 0.72; Zn -0.54 -1.09 -1.33; Ga 1.61 0.64 -1.00; Zn -0.50 2.21 0.78; O 1.39 2.26 -0.04; O -1.85 -2.19 -0.27; O -1.60 0.21 -2.45; Zn -0.46 0.00 2.97; Zn -2.58 1.21 -1.02; O -1.23 2.66 -0.99; O 0.42 1.70 2.61; In -2.82 -0.92 1.19; O -1.18 -1.86 2.34; O 1.19 1.26 -2.72; Zn 2.12 1.84 1.78; Zn 2.71 -1.76 0.99; O 3.10 0.14 1.57; O 0.30 -2.55 -2.35", "imaginary_wavenumber_cm⁻¹": 1309}, "end": {"hydrogen_is": "a hydroxyl", "hydrogen": [{"nearest_O_Å": 0.974, "next_O_Å": 2.39, "between_those_O_Å": 2.89, "nearest_O's_metals": "Zn at 2.02 Å (4 O), In at 2.16 Å (5 O), Zn at 2.41 Å (5 O), Zn at 2.43 Å (5 O)", "Bader_charge_e": 0.53}], "trapped_electrons": {"of_the_highest_filled_level": "Ga with 3 O has 20% (and gains 0.77 e), Zn with 3 O has 15% (and gains 0.40 e)", "closest_of_those_metals": "Ga–Zn at 2.57 Å, against 3.13 in the perfect film"}}, "end_over_the_start_eV": {"r²SCAN": 0.17, "HSE06": 0.2, "DD-PBE0": 0.23, "HISS": 0.41, "HSE06, relaxed": 0.21}, "barrier_eV": {"r²SCAN": 1.31, "HSE06": 1.44, "DD-PBE0": 1.48, "HISS": 1.73, "HSE06, relaxed": 1.44}, "barrier's_range_across_methods": {"eV": 0.42, "percent_of_their_mean": 28}, "zero-point_change_eV": -0.1, "rates": {"100 °C": {"prefactor_THz": 4000.0, "log10_of_the_rate_per_second": {"r²SCAN": -2.1, "HSE06": -3.8, "DD-PBE0": -4.4, "HISS": -7.7, "HSE06, relaxed": -3.8}, "range_in_decades": 5.7, "H's_rate_over_D's": 4.2}, "250 °C": {"prefactor_THz": 1100.0, "log10_of_the_rate_per_second": {"r²SCAN": 2.4, "HSE06": 1.2, "DD-PBE0": 0.7, "HISS": -1.6, "HSE06, relaxed": 1.2}, "range_in_decades": 4.1, "H's_rate_over_D's": 2.2}, "400 °C": {"prefactor_THz": 690.0, "log10_of_the_rate_per_second": {"r²SCAN": 5.0, "HSE06": 4.1, "DD-PBE0": 3.7, "HISS": 1.9, "HSE06, relaxed": 4.1}, "range_in_decades": 3.1, "H's_rate_over_D's": 1.8}}}, {"hop": "H moves among the metals", "saddles_on_the_way": 3, "at_the_highest": "a rearrangement on the way", "H_moves_Å": [3.01], "film's_change": {"furthest_move": "Ga by 1.18 Å", "move_over_0.5_Å": "1 Ga, 2 O and 1 Zn", "bonds_broken": "2 Zn–O", "bonds_made": "1 In–O, 1 Ga–O and 1 Zn–O"}, "saddle": {"its_unstable_mode_moves_most": "O", "hydrogen": [{"nearest_O_Å": 2.549, "its_metals": "Zn at 1.62 Å (4 O), Ga at 2.16 Å (4 O)", "Bader_charge_e": -0.43}], "moving_O's_metals": "Ga at 1.83 Å (4 O), Zn at 1.93 Å (4 O), Zn at 2.28 Å (4 O), In at 2.62 Å (6 O)", "atoms_within_3.5_Å_of_the_moving_O_xyz": "O 0.00 0.00 0.00; Ga -1.05 -1.08 -1.05; Zn 1.28 1.30 0.63; Zn -1.03 0.26 2.02; In 1.24 0.27 -2.29; H -1.09 1.85 1.69; O -0.73 -0.40 -2.76; O -0.64 -2.85 -0.86; O -2.84 -0.69 -0.92; O 2.32 1.68 -1.11; O -1.21 -1.76 2.31; O 2.01 -1.63 -1.79; Zn -1.52 1.47 -2.41; O 0.52 3.15 0.20; Zn -0.46 -3.08 1.09; O -2.38 2.17 -0.78; O 2.73 0.85 1.85", "imaginary_wavenumber_cm⁻¹": 98}, "end": {"hydrogen_is": "H on metal", "hydrogen": [{"nearest_O_Å": 2.439, "its_metals": "Zn at 1.57 Å (3 O), Zn at 1.81 Å (4 O)", "Bader_charge_e": -0.39}]}, "end_over_the_start_eV": {"r²SCAN": 1.4, "HSE06": 1.44, "DD-PBE0": 1.45, "HISS": 1.49, "HSE06, relaxed": 1.44}, "barrier_eV": {"r²SCAN": 1.61, "HSE06": 1.69, "DD-PBE0": 1.7, "HISS": 1.83, "HSE06, relaxed": 1.69}, "barrier's_range_across_methods": {"eV": 0.22, "percent_of_their_mean": 13}, "zero-point_change_eV": -0.04, "rates": {"100 °C": {"prefactor_THz": 24.0, "log10_of_the_rate_per_second": {"r²SCAN": -8.3, "HSE06": -9.4, "DD-PBE0": -9.6, "HISS": -11.3, "HSE06, relaxed": -9.4}, "range_in_decades": 3.0, "H's_rate_over_D's": 1.2}, "250 °C": {"prefactor_THz": 21.0, "log10_of_the_rate_per_second": {"r²SCAN": -2.2, "HSE06": -2.9, "DD-PBE0": -3.1, "HISS": -4.3, "HSE06, relaxed": -2.9}, "range_in_decades": 2.1, "H's_rate_over_D's": 1.1}, "400 °C": {"prefactor_THz": 20.0, "log10_of_the_rate_per_second": {"r²SCAN": 1.3, "HSE06": 0.7, "DD-PBE0": 0.6, "HISS": -0.4, "HSE06, relaxed": 0.7}, "range_in_decades": 1.7, "H's_rate_over_D's": 1.1}}}]}], "note_on_the_runs": "A run of rough relaxations has up to four, with the time of all and the steps of the longest.", "run_times": ["rough r²SCAN relaxations of a search, in our DFT code, 9 runs (156 atoms): 309 to 442 s each on 8 vCPUs (AMD EPYC).", "rough r²SCAN bands, with their saddles and descents, in our DFT code, 30 runs (156 atoms): 87 to 2,315 s each on 8 vCPUs (AMD EPYC, Intel Xeon).", "r²SCAN saddle search and single point, in our DFT code, 4 runs (156 atoms): 290 to 348 s each on 8 vCPUs (AMD EPYC).", "single points in HSE06, DD-PBE0, HISS, with the search for lower states, in our DFT code, 6 runs (156 atoms): 37 to 46 s each on one H200.", "HSE06 saddle search and single point, in our DFT code, 3 runs (156 atoms): 25 to 37 s each on one H200.", "r²SCAN relaxation and single point, in our DFT code, 3 runs (156 atoms): 222 to 269 s each on 8 vCPUs (AMD EPYC).", "HSE06 relaxation and single point, in our DFT code, 3 runs (156 atoms): 21 to 30 s each on one H200.", "the whole cell's rough r²SCAN force constants, by finite differences, in our DFT code, 4 runs (156 atoms): 150 to 189 s each on one H200.", "single point with r²SCAN, then the RPA, in our DFT code, 2 runs (156 atoms): 71 to 91 s each on one H200.", "the whole cell's rough r²SCAN force constants, by finite differences, in our DFT code (156 atoms): 167 s on one H100.", "single points in r²SCAN, HSE06, DD-PBE0, HISS, with the search for lower states, in our DFT code, 2 runs (156 atoms): 40 to 48 s each on one H100."]}